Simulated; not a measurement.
{"formula": "NaEu2Te3", "space_group": "C2/c", "property": "orbital make-up of the electronic states", "method": {"name": "r²SCAN+rVV10, with Löwdin's projections of the states", "program": "our DFT code", "known_error": "In our tests on 61 crystals, our DFT code and VASP agreed within 0.05 eV on a centre and 1 point on a share nine times in ten, but another choice of orbitals often changes a share by 10 to 60% of itself, and typically moves a centre by 0.1 eV, or by 0.3 for an early metal's d and 0.7 for a metal's p."}, "notes": ["Our DFT code projects the states on free atoms' orbitals, made orthogonal by Löwdin's method, and our own script averages over energy, so counts and shares are approximate.", "A shell's centre is the mean energy of the middle 80% of its filled states, over all its element's atoms, and its marks are the means around their 10% and 90% points. Its count includes its share of the bonds, so a formally empty shell has one too.", "Energies are from the Fermi level, and states are counted down to −12 eV, or −17 for Eu 5d, Te 5s and Te 5p. A shell may have gaps between its marks, so its centre is a mean and needn't be a level. Weight in a distant band can pull a mark far out, and the centre too.", "Densities of states are of both spins, and are converged to about 5%, except beside narrow peaks and in dips. Those at the Fermi level are averaged over about 0.1 eV, so beside a steep edge they take in its tail.", "The rest of the states lies in shells that aren't named, such as most elements' outer s, or in no orbital, as between the atoms. Most metals' empty p shells aren't projected on, so their neighbours' counts and shares take in part of that weight.", "The d shell of Eu is wide enough to take in part of the neighbours' states, so its weight in the filled states and at the Fermi level can be too high.", "These states are calculated without spin–orbit coupling, which would split Eu 4f and Te 5p.", "The remaining notes are on the crystal's structure and ground state.", "r²SCAN can make the volume of a compound of divalent Eu 5% too small."], "caution": "The crystal's structure or ground state is in some doubt; see the notes after the results.", "structure": {"cell": {"a": 7.858, "b": 13.649, "c": 7.883, "beta": 109.69}, "sites": [["Na", "4e", 0, 0.5829, 0.25], ["Eu", "4e", 0, 0.2523, 0.25], ["Eu", "4e", 0, 0.9159, 0.25], ["Te", "4c", 0.25, 0.25, 0], ["Te", "8f", 0.2428, 0.0849, 0.5001]], "relaxed_in": "r²SCAN+rVV10", "starting_structure": "a guess, made by putting other elements into another crystal's structure, and relaxing or resizing it with learned potentials"}, "values": {"filled_shells": {"Eu 5d": {"electrons_per_atom": 1.6, "centre_eV": null, "lower_mark_eV": null, "upper_mark_eV": -1.0}, "Eu 4f": {"electrons_per_atom": 6.7, "centre_eV": -0.43, "lower_mark_eV": -0.8, "upper_mark_eV": -0.2}, "Te 5s": {"electrons_per_atom": 1.6, "centre_eV": -10.1, "lower_mark_eV": -10.4, "upper_mark_eV": -9.9}, "Te 5p": {"electrons_per_atom": 4.6, "centre_eV": -1.66, "lower_mark_eV": -2.7, "upper_mark_eV": -0.7}}, "states_at_the_fermi_level_per_eV_per_atom": 1.02, "mean_states_per_eV_per_atom_in_ranges_from_the_fermi_level": {"−1.5 to 0 eV": 2.27, "−0.3 to 0 eV": 1.78, "0 to 0.3 eV": 0.49, "0 to 1.5 eV": 0.11}, "shares_at_the_fermi_level_percent": {"Eu 4f": 80, "Te 5p": 16, "Eu 5d": 3, "the rest": 1}, "states_at_the_fermi_level_per_eV_per_atom_of_its_element": {"Eu 5d": 0.085, "Eu 4f": 2.47, "Te 5s": 0.005, "Te 5p": 0.32}}, "ground_state": {"method": "r²SCAN+rVV10", "program": "our DFT code", "energy_above_hull_meV_per_atom": 5, "magnetic_order": "ferromagnetic"}, "notes_on_the_results": {"notes": ["Part of Eu 5d lies far down, among the s bands, which pull its lower mark down to −10.1 eV, and can pull its centre too, which comes out at −2.89 eV, so neither is given as a value.", "Within 1.5 eV of the Fermi level the density of states, per eV and atom and averaged over about 0.1 eV, is highest (5.30) at −0.35 eV. It stays above half of that from −0.68 to −0.23 eV. Unaveraged, it is under 0.002, as in a gap or a very light band, from about +0.57 to +1.52 eV.", "The remaining notes are on the crystal's structure and ground state.", "r²SCAN puts europium's filled 4f states too high, which often closes a gap, and then makes its magnetic order unreliable. In that functional the crystal's electrons nearly fill whole bands, so the real one may well be a semiconductor.", "Spin–orbit coupling takes the ground state's density of states at the Fermi level from 1.02 to 1.40 per eV per atom. So large a change may come from a sharp peak, and is then unreliable.", "r²SCAN+rVV10 can choose the wrong magnetic order in a metal."]}, "run_times": {"this_property": ["Our DFT code, r²SCAN+rVV10 single point with density of states (12 atoms, 180 k-points, 900-point k-mesh for the density of states, spin-polarised): 9.0 min on 16 vCPUs (Intel Xeon)."]}}